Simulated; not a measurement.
{"material": "P6₃/mmc MoSe₂(0001) on Pmc2₁ AlInN₂(100) [wurtzite (11-20)]", "family": "junctions of semiconductors and insulators", "design": {"substrate": "AlInN2", "film": "MoSe2", "fit": 1}, "method": "One abrupt interface between two stoichiometric slabs in vacuum, at 0 K, with the film strained to the substrate. Indices are on the axes of each space group's standard setting. Each crystal was relaxed beforehand in r²SCAN+rVV10 in VASP. The learned potential PET-MAD ranked its faces and endings, and with D3 chose the arrangement, and but for magnetic metals and some other magnets set the film's thinning and inner displacements and each slab's far face, which DFT holds as they are. r²SCAN+rVV10 in our DFT code (PAW, 480 eV, dipole correction) relaxed up to 6 Å on each side of the interface, and the same atoms of each slab alone, for up to three pairs of endings. The values are those of the pair with the highest work of separation less the cost of its two cuts, which is the potential's less what the bare slabs gain in DFT. Band edges are those of the unstrained bulk crystals in HSE06, plus any spin–orbit shift from r²SCAN in VASP, lined up by the atoms' potentials in each slab's middle, and followed to the interface along any field there.", "check_against_measurements": {"summary": "The valence offsets were compared with published measurements on 103 pairs, whatever face was measured, and the conduction offsets on 40, many of them derived from measured gaps. They were 0.91 and 0.93 eV off (root mean square). Half of the valence offsets were within 0.38 eV, but 19 missed by over 1 eV, and the worst by 3.9 eV. Sorted afterwards, those with a face that is said to be made neutral by a partly filled plane, or with a warning of a field, did no better than predicting no change, and those with a gap of over 6 eV were about 1.2 eV off. The work and the dipole are unchecked. About a fifth of the library was added after this comparison: most of its magnets, ordered alloys and semimetals, every crystal of over 24 atoms, and those with Pr, Nd or a noble gas.", "properties": {"valence offset": {"bar": "missed, with a mean error in a change of 0.92 eV, against a bar of 0.35 and 1.76 for predicting no change", "least_change_taken_as_resolved": "0.95 eV"}, "conduction offset": {"bar": "missed, with a mean error in a change of 0.70 eV, against a bar of 0.35 and 1.42 for predicting no change", "least_change_taken_as_resolved": "0.95 eV"}}}, "warnings": ["Under this face, AlInN₂'s ordered cell has planes with unlike shares of In and Al, where a random alloy's are alike. So its bare levels and the values belong to this ordering and ending, and needn't be the alloy's.", "AlInN₂ is a small ordered cell, which stands for a crystal whose mixed atoms are usually disordered. Its gap and band edges may differ from a random one's by a few tenths of an eV.", "Nothing tests how far the two crystals would react in time, or whether this interface could be grown. Other faces, endings or oxygen contents can give very different values."], "substrate": {"formula": "AlInN2", "space_group": "Pmc2_1", "lattice_lengths_A": [3.288, 5.762, 5.368], "face": "(100)", "cells_in_the_ending": 1, "outer_planes_before_relaxing": "In₂N₂, Al₂N₂ at 1.6 Å", "on_the_relaxed_bare_face": "each element's outermost atom lies at a depth of 0.0 Å for N, 0.0 Å for In and 1.6 Å for Al", "hse06_gap_eV": 2.51, "r2scan_rvv10_gap_without_spin_orbit_coupling_eV": 1.75, "spin_orbit_coupling_included": true, "bare_ionisation_energy_eV": 5.72, "bare_electron_affinity_eV": 3.2}, "film": {"formula": "MoSe2", "space_group": "P6_3/mmc", "lattice_lengths_A": [3.31, 3.31, 13.126], "face": "(0001)", "cells_in_the_ending": 1, "outer_planes_before_relaxing": "Se, Mo at 1.7 Å", "on_the_relaxed_bare_face": "each element's outermost atom lies at a depth of 0.0 Å for Se and 1.7 Å for Mo", "note": "The lattice lengths are the unstrained crystal's, and the bare levels the strained film's.", "hse06_gap_eV": 1.4, "r2scan_rvv10_gap_without_spin_orbit_coupling_eV": 1.0, "spin_orbit_coupling_included": true, "bare_ionisation_energy_eV": 5.34, "bare_electron_affinity_eV": 3.94}, "fit": "10 cells of MoSe₂(0001) on 3 of AlInN₂(100), with [1-100] along [010], in 92.8 Å² and 264 atoms; the film is strained by +0.5% and −2.7% in the plane and +0.9% along its normal", "values": {"valence_offset_eV": 0.23, "conduction_offset_eV": -0.89, "work_of_separation_J_per_m2": 0.46, "shortest_distance_across_A": 3.03, "interface_dipole_eV": -0.14, "alignment": "straddling (type I), with the lower conduction edge in MoSe₂ and the higher valence edge in MoSe₂"}, "standard_errors": {}, "definitions": {"valence_offset_eV": "The film's valence edge less the substrate's.", "conduction_offset_eV": "The film's conduction edge less the substrate's.", "work_of_separation_J_per_m2": "The energy to part the interface into two relaxed slabs, with the film still strained.", "shortest_distance_across_A": "The shortest distance between an atom of the substrate and one of the film.", "interface_dipole_eV": "How far joining raises the film's levels against the substrate's, from where a common vacuum level puts them."}, "search": ["the learned potential PET-MAD, with D3's dispersion, relaxed 32 placings of 2 pairs of endings, and has a work of separation of 0.53 J/m² for this one", "AlInN₂ ends, before relaxing and in one cell of its face, in In₂N₂, Al₂N₂ at 1.6 Å", "MoSe₂ ends, before relaxing and in one cell of its face, in Se, Mo at 1.7 Å", "AlInN₂'s indices are on its ordered cell's axes, and its (100) is the (11-20) face of its parent wurtzite"], "other_endings": ["in the same DFT with AlInN₂ ending in Al₂N₂, In₂N₂ at 1.6 Å, which ranks 0.09 J/m² behind: valence offset +1.11 eV, conduction offset +0.00 eV, dipole −0.34 eV and work of separation 0.37 J/m², with a bare ionisation energy of 6.79 eV for AlInN₂ and Se–N nearest across (its joined cell's furthest atom, of Al, moved 0.36 Å)"], "bonding": "shortest distance across 3.03 Å (Se–In, the film's atom first); contacts within 1.17 times their covalent radii and 0.7 Å of both atoms' shortest: Se–In 1.1 per nm² at 3.03 Å", "structure": {"cell_A": [[0.0, 5.762, 0.0], [-16.105, 0.0, 0.0], [0.0, 0.0, 57.6]], "symbols": "Al Al N N In In N N Al Al N N In In N N Al Al N N In In N N Al Al N N In In N N Al Al N N In In N N Al Al N N In In N N Al Al N N In In N N Al Al N N In In N N Al Al N N In In N N Al Al N N In In N N Al Al N N In In N N Al Al N N In In N N Al Al N N In In N N Al Al N N In In N N Al Al N N In In N N Al Al N N In In N N Al Al N N In In N N Al Al N N In In N N Se Mo Se Se Mo Se Se Mo Se Se Mo Se Se Mo Se Se Mo Se Se Mo Se Se Mo Se Se Mo Se Se Mo Se Se Mo Se Se Mo Se Se Mo Se Se Mo Se Se Mo Se Se Mo Se Se Mo Se Se Mo Se Se Mo Se Se Mo Se Se Mo Se Se Mo Se Se Mo Se Se Mo Se Se Mo Se Se Mo Se Se Mo Se Se Mo Se Se Mo Se Se Mo Se Se Mo Se Se Mo Se Se Mo Se Se Mo Se Se Mo Se Se Mo Se Se Mo Se Se Mo Se Se Mo Se Se Mo Se", "substrate_atoms": 144, "positions_from_the_learned_potential_A": [[-7.98, 3.59, 6.99], [-10.66, 2.18, 6.99], [-6.23, 3.67, 6.68], [-8.91, 2.1, 6.68], [-10.76, 4.79, 8.26], [-8.08, 0.98, 8.26], [-8.59, 4.67, 8.39], [-5.9, 1.09, 8.39], [-8.04, 3.79, 10.02], [-10.72, 1.97, 10.02], [-6.15, 3.68, 9.97], [-8.83, 2.08, 9.97], [-10.73, 4.75, 11.63], [-8.05, 1.01, 11.63], [-8.55, 4.67, 11.63], [-5.87, 1.09, 11.63], [-8.04, 3.81, 13.28], [-10.73, 1.96, 13.28], [-6.16, 3.65, 13.28], [-8.85, 2.11, 13.28], [-10.73, 4.75, 14.92], [-8.05, 1.01, 14.92], [-8.55, 4.67, 14.92], [-5.87, 1.09, 14.92], [-8.04, 3.81, 16.57], [-10.73, 1.96, 16.57], [-6.16, 3.65, 16.57], [-8.85, 2.11, 16.57], [-10.73, 4.75, 18.21], [-8.05, 1.01, 18.21], [-8.55, 4.67, 18.21], [-5.87, 1.09, 18.21], [-8.04, 3.81, 19.85], [-10.73, 1.96, 19.85], [-6.16, 3.65, 19.85], [-8.85, 2.11, 19.85], [-10.75, 4.75, 21.51], [-8.07, 1.01, 21.51], [-8.57, 4.67, 21.47], [-5.88, 1.09, 21.47], [-8.08, 3.82, 23.14], [-10.76, 1.94, 23.14], [-6.19, 3.65, 23.16], [-8.88, 2.12, 23.17], [-10.69, 4.81, 24.71], [-8.04, 0.95, 24.74], [-8.63, 4.71, 24.66], [-5.98, 1.06, 24.67], [-2.61, 3.59, 6.99], [-5.29, 2.18, 6.99], [-0.86, 3.67, 6.68], [-3.54, 2.1, 6.68], [-5.39, 4.79, 8.26], [-2.71, 0.98, 8.26], [-3.22, 4.67, 8.39], [-0.54, 1.09, 8.39], [-2.67, 3.79, 10.02], [-5.35, 1.97, 10.02], [-0.78, 3.68, 9.97], [-3.47, 2.08, 9.97], [-5.36, 4.75, 11.63], [-2.68, 1.01, 11.63], [-3.18, 4.67, 11.63], [-0.5, 1.09, 11.63], [-2.67, 3.81, 13.28], [-5.36, 1.96, 13.28], [-0.8, 3.65, 13.28], [-3.48, 2.11, 13.28], [-5.36, 4.75, 14.92], [-2.68, 1.01, 14.92], [-3.18, 4.67, 14.92], [-0.5, 1.09, 14.92], [-2.67, 3.81, 16.57], [-5.36, 1.96, 16.57], [-0.8, 3.65, 16.57], [-3.48, 2.11, 16.57], [-5.36, 4.75, 18.21], [-2.68, 1.01, 18.21], [-3.18, 4.67, 18.21], [-0.5, 1.09, 18.21], [-2.67, 3.81, 19.85], [-5.36, 1.96, 19.85], [-0.8, 3.65, 19.85], [-3.48, 2.11, 19.85], [-5.38, 4.75, 21.5], [-2.7, 1.01, 21.51], [-3.2, 4.67, 21.47], [-0.52, 1.09, 21.47], [-2.71, 3.82, 23.15], [-5.4, 1.95, 23.14], [-0.83, 3.64, 23.18], [-3.51, 2.12, 23.18], [-5.34, 4.84, 24.7], [-2.63, 0.94, 24.72], [-3.28, 4.73, 24.67], [-0.57, 1.03, 24.67], [-13.35, 3.59, 6.99], [-16.03, 2.18, 6.99], [-11.6, 3.67, 6.68], [-14.28, 2.1, 6.68], [-0.03, 4.79, 8.26], [-13.45, 0.98, 8.26], [-13.96, 4.67, 8.39], [-11.27, 1.09, 8.39], [-13.4, 3.79, 10.02], [-16.09, 1.97, 10.02], [-11.52, 3.68, 9.97], [-14.2, 2.08, 9.97], [-16.1, 4.75, 11.63], [-13.42, 1.01, 11.63], [-13.92, 4.67, 11.63], [-11.24, 1.09, 11.63], [-13.41, 3.81, 13.28], [-16.09, 1.96, 13.28], [-11.53, 3.65, 13.28], [-14.22, 2.11, 13.28], [-16.1, 4.75, 14.92], [-13.42, 1.01, 14.92], [-13.92, 4.67, 14.92], [-11.24, 1.09, 14.92], [-13.41, 3.81, 16.57], [-16.09, 1.96, 16.57], [-11.53, 3.65, 16.57], [-14.22, 2.11, 16.57], [-16.1, 4.75, 18.21], [-13.42, 1.01, 18.21], [-13.92, 4.67, 18.21], [-11.24, 1.09, 18.21], [-13.41, 3.81, 19.85], [-16.09, 1.96, 19.85], [-11.53, 3.65, 19.85], [-14.22, 2.11, 19.85], [-0.02, 4.75, 21.51], [-13.44, 1.01, 21.5], [-13.94, 4.67, 21.47], [-11.25, 1.09, 21.47], [-13.45, 3.82, 23.15], [-0.02, 1.94, 23.15], [-11.57, 3.64, 23.17], [-14.24, 2.11, 23.17], [-16.08, 4.8, 24.75], [-13.39, 0.92, 24.71], [-14.01, 4.7, 24.68], [-11.32, 1.04, 24.66], [-8.44, 2.74, 50.92], [-6.83, 3.71, 49.26], [-8.44, 2.74, 47.59], [-6.84, 3.72, 44.3], [-8.45, 2.75, 42.63], [-6.84, 3.72, 40.96], [-8.45, 2.75, 37.68], [-6.84, 3.72, 36.01], [-8.45, 2.75, 34.34], [-6.85, 3.73, 31.06], [-8.45, 2.77, 29.39], [-6.82, 3.73, 27.72], [-11.66, 2.74, 50.92], [-10.05, 3.71, 49.26], [-11.67, 2.74, 47.59], [-10.06, 3.72, 44.3], [-11.67, 2.75, 42.63], [-10.06, 3.72, 40.96], [-11.67, 2.75, 37.68], [-10.06, 3.72, 36.01], [-11.67, 2.75, 34.34], [-10.06, 3.73, 31.07], [-11.68, 2.76, 29.42], [-10.09, 3.73, 27.74], [-10.05, 5.62, 50.92], [-8.44, 0.83, 49.26], [-10.05, 5.62, 47.59], [-8.45, 0.84, 44.3], [-10.06, 5.63, 42.63], [-8.45, 0.84, 40.96], [-10.06, 5.63, 37.68], [-8.45, 0.84, 36.01], [-10.06, 5.63, 34.34], [-8.45, 0.86, 31.05], [-10.07, 5.63, 29.4], [-8.45, 0.86, 27.75], [-14.88, 2.74, 50.92], [-13.28, 3.71, 49.26], [-14.89, 2.74, 47.59], [-13.28, 3.72, 44.3], [-14.89, 2.75, 42.63], [-13.28, 3.72, 40.96], [-14.89, 2.75, 37.68], [-13.28, 3.72, 36.01], [-14.89, 2.75, 34.34], [-13.3, 3.72, 31.07], [-14.89, 2.76, 29.38], [-13.27, 3.73, 27.73], [-13.27, 5.62, 50.92], [-11.66, 0.83, 49.26], [-13.28, 5.62, 47.59], [-11.67, 0.84, 44.3], [-13.28, 5.63, 42.63], [-11.67, 0.84, 40.96], [-13.28, 5.63, 37.68], [-11.67, 0.84, 36.01], [-13.28, 5.63, 34.34], [-11.67, 0.84, 31.08], [-13.29, 5.63, 29.41], [-11.68, 0.85, 27.77], [-2.0, 2.74, 50.92], [-0.39, 3.71, 49.26], [-2.0, 2.74, 47.59], [-0.39, 3.72, 44.3], [-2.01, 2.75, 42.63], [-0.39, 3.72, 40.96], [-2.01, 2.75, 37.68], [-0.4, 3.72, 36.01], [-2.01, 2.75, 34.34], [-0.4, 3.74, 31.04], [-2.01, 2.76, 29.39], [-0.4, 3.73, 27.71], [-0.39, 5.62, 50.92], [-14.89, 0.83, 49.26], [-0.39, 5.62, 47.59], [-14.89, 0.84, 44.3], [-0.4, 5.63, 42.63], [-14.89, 0.84, 40.96], [-0.4, 5.63, 37.68], [-14.89, 0.84, 36.01], [-0.4, 5.63, 34.34], [-14.9, 0.85, 31.05], [-0.39, 5.64, 29.37], [-14.87, 0.85, 27.73], [-5.22, 2.74, 50.92], [-3.61, 3.71, 49.26], [-5.22, 2.74, 47.59], [-3.62, 3.72, 44.3], [-5.23, 2.75, 42.63], [-3.62, 3.72, 40.96], [-5.23, 2.75, 37.68], [-3.62, 3.72, 36.01], [-5.23, 2.75, 34.34], [-3.61, 3.72, 31.08], [-5.23, 2.75, 29.41], [-3.64, 3.72, 27.74], [-3.61, 5.62, 50.92], [-2.0, 0.83, 49.26], [-3.61, 5.62, 47.59], [-2.0, 0.84, 44.3], [-3.62, 5.63, 42.63], [-2.01, 0.84, 40.96], [-3.62, 5.63, 37.68], [-2.01, 0.84, 36.01], [-3.62, 5.63, 34.34], [-2.0, 0.85, 31.05], [-3.63, 5.62, 29.42], [-2.04, 0.85, 27.76], [-6.83, 5.62, 50.92], [-5.22, 0.83, 49.26], [-6.83, 5.62, 47.59], [-5.23, 0.84, 44.3], [-6.84, 5.63, 42.63], [-5.23, 0.84, 40.96], [-6.84, 5.63, 37.68], [-5.23, 0.84, 36.01], [-6.84, 5.63, 34.34], [-5.24, 0.84, 31.07], [-6.84, 5.63, 29.39], [-5.22, 0.85, 27.75]], "relaxed_positions_A": [[-7.98, 3.59, 6.99], [-10.66, 2.18, 6.99], [-6.23, 3.67, 6.68], [-8.91, 2.1, 6.68], [-10.76, 4.79, 8.26], [-8.08, 0.98, 8.26], [-8.59, 4.67, 8.39], [-5.9, 1.09, 8.39], [-8.04, 3.79, 10.02], [-10.72, 1.97, 10.02], [-6.15, 3.68, 9.97], [-8.83, 2.08, 9.97], [-10.73, 4.75, 11.63], [-8.05, 1.01, 11.63], [-8.55, 4.67, 11.63], [-5.87, 1.09, 11.63], [-8.04, 3.81, 13.28], [-10.73, 1.96, 13.28], [-6.16, 3.65, 13.28], [-8.85, 2.11, 13.28], [-10.73, 4.75, 14.92], [-8.05, 1.01, 14.92], [-8.55, 4.67, 14.92], [-5.87, 1.09, 14.92], [-8.04, 3.81, 16.57], [-10.73, 1.96, 16.57], [-6.16, 3.65, 16.57], [-8.85, 2.11, 16.57], [-10.73, 4.75, 18.21], [-8.05, 1.01, 18.21], [-8.55, 4.67, 18.21], [-5.87, 1.09, 18.21], [-8.04, 3.81, 19.85], [-10.73, 1.96, 19.85], [-6.16, 3.65, 19.85], [-8.85, 2.11, 19.85], [-10.75, 4.75, 21.5], [-8.06, 1.01, 21.51], [-8.56, 4.67, 21.48], [-5.88, 1.09, 21.48], [-8.07, 3.82, 23.14], [-10.76, 1.94, 23.13], [-6.19, 3.64, 23.17], [-8.88, 2.12, 23.17], [-10.68, 4.8, 24.71], [-8.04, 0.95, 24.73], [-8.61, 4.71, 24.69], [-5.96, 1.06, 24.69], [-2.61, 3.59, 6.99], [-5.29, 2.18, 6.99], [-0.86, 3.67, 6.68], [-3.54, 2.1, 6.68], [-5.39, 4.79, 8.26], [-2.71, 0.98, 8.26], [-3.22, 4.67, 8.39], [-0.54, 1.09, 8.39], [-2.67, 3.79, 10.02], [-5.35, 1.97, 10.02], [-0.78, 3.68, 9.97], [-3.47, 2.08, 9.97], [-5.36, 4.75, 11.63], [-2.68, 1.01, 11.63], [-3.18, 4.67, 11.63], [-0.5, 1.09, 11.63], [-2.67, 3.81, 13.28], [-5.36, 1.96, 13.28], [-0.8, 3.65, 13.28], [-3.48, 2.11, 13.28], [-5.36, 4.75, 14.92], [-2.68, 1.01, 14.92], [-3.18, 4.67, 14.92], [-0.5, 1.09, 14.92], [-2.67, 3.81, 16.57], [-5.36, 1.96, 16.57], [-0.8, 3.65, 16.57], [-3.48, 2.11, 16.57], [-5.36, 4.75, 18.21], [-2.68, 1.01, 18.21], [-3.18, 4.67, 18.21], [-0.5, 1.09, 18.21], [-2.67, 3.81, 19.85], [-5.36, 1.96, 19.85], [-0.8, 3.65, 19.85], [-3.48, 2.11, 19.85], [-5.38, 4.75, 21.5], [-2.69, 1.02, 21.51], [-3.19, 4.67, 21.48], [-0.51, 1.09, 21.48], [-2.71, 3.82, 23.15], [-5.39, 1.94, 23.15], [-0.83, 3.63, 23.19], [-3.51, 2.12, 23.18], [-5.35, 4.82, 24.71], [-2.63, 0.95, 24.71], [-3.27, 4.72, 24.69], [-0.56, 1.04, 24.7], [-13.35, 3.59, 6.99], [-16.03, 2.18, 6.99], [-11.6, 3.67, 6.68], [-14.28, 2.1, 6.68], [-0.03, 4.79, 8.26], [-13.45, 0.98, 8.26], [-13.96, 4.67, 8.39], [-11.27, 1.09, 8.39], [-13.4, 3.79, 10.02], [-16.09, 1.97, 10.02], [-11.52, 3.68, 9.97], [-14.2, 2.08, 9.97], [-16.1, 4.75, 11.63], [-13.42, 1.01, 11.63], [-13.92, 4.67, 11.63], [-11.24, 1.09, 11.63], [-13.41, 3.81, 13.28], [-16.09, 1.96, 13.28], [-11.53, 3.65, 13.28], [-14.22, 2.11, 13.28], [-16.1, 4.75, 14.92], [-13.42, 1.01, 14.92], [-13.92, 4.67, 14.92], [-11.24, 1.09, 14.92], [-13.41, 3.81, 16.57], [-16.09, 1.96, 16.57], [-11.53, 3.65, 16.57], [-14.22, 2.11, 16.57], [-16.1, 4.75, 18.21], [-13.42, 1.01, 18.21], [-13.92, 4.67, 18.21], [-11.24, 1.09, 18.21], [-13.41, 3.81, 19.85], [-16.09, 1.96, 19.85], [-11.53, 3.65, 19.85], [-14.22, 2.11, 19.85], [-0.01, 4.74, 21.51], [-13.43, 1.01, 21.5], [-13.93, 4.67, 21.48], [-11.25, 1.09, 21.47], [-13.44, 3.81, 23.15], [-0.02, 1.93, 23.15], [-11.56, 3.64, 23.18], [-14.24, 2.12, 23.18], [-16.07, 4.79, 24.74], [-13.39, 0.93, 24.71], [-14.0, 4.7, 24.7], [-11.31, 1.04, 24.67], [-8.44, 2.76, 50.86], [-6.84, 3.73, 49.2], [-8.45, 2.76, 47.54], [-6.84, 3.74, 44.24], [-8.45, 2.76, 42.57], [-6.84, 3.74, 40.9], [-8.45, 2.77, 37.62], [-6.84, 3.74, 35.95], [-8.45, 2.77, 34.28], [-6.85, 3.74, 31.06], [-8.45, 2.78, 29.38], [-6.82, 3.73, 27.7], [-11.67, 2.76, 50.86], [-10.06, 3.73, 49.2], [-11.67, 2.76, 47.54], [-10.06, 3.74, 44.24], [-11.67, 2.76, 42.57], [-10.06, 3.74, 40.9], [-11.67, 2.77, 37.62], [-10.06, 3.74, 35.95], [-11.68, 2.77, 34.28], [-10.05, 3.73, 31.07], [-11.68, 2.76, 29.42], [-10.09, 3.73, 27.73], [-10.05, 5.64, 50.86], [-8.45, 0.85, 49.2], [-10.06, 5.64, 47.54], [-8.45, 0.86, 44.24], [-10.06, 5.65, 42.57], [-8.45, 0.86, 40.9], [-10.06, 5.65, 37.62], [-8.45, 0.86, 35.95], [-10.06, 5.65, 34.28], [-8.45, 0.86, 31.05], [-10.07, 5.64, 29.4], [-8.46, 0.86, 27.73], [-14.89, 2.76, 50.86], [-13.28, 3.73, 49.2], [-14.89, 2.76, 47.54], [-13.28, 3.74, 44.24], [-14.89, 2.76, 42.57], [-13.28, 3.74, 40.9], [-14.9, 2.77, 37.62], [-13.29, 3.74, 35.95], [-14.9, 2.77, 34.28], [-13.29, 3.72, 31.08], [-14.88, 2.76, 29.38], [-13.27, 3.73, 27.72], [-13.28, 5.64, 50.86], [-11.67, 0.85, 49.2], [-13.28, 5.64, 47.54], [-11.67, 0.86, 44.24], [-13.28, 5.65, 42.57], [-11.67, 0.86, 40.9], [-13.29, 5.65, 37.62], [-11.68, 0.86, 35.95], [-13.29, 5.65, 34.28], [-11.67, 0.84, 31.09], [-13.28, 5.63, 29.41], [-11.69, 0.85, 27.76], [-2.0, 2.76, 50.86], [-0.39, 3.73, 49.2], [-2.0, 2.76, 47.54], [-0.4, 3.74, 44.24], [-2.01, 2.76, 42.57], [-0.4, 3.74, 40.9], [-2.01, 2.77, 37.62], [-0.4, 3.74, 35.95], [-2.01, 2.77, 34.28], [-0.4, 3.74, 31.04], [-2.02, 2.76, 29.4], [-0.4, 3.73, 27.71], [-0.39, 5.64, 50.86], [-14.89, 0.85, 49.2], [-0.39, 5.64, 47.54], [-14.89, 0.86, 44.24], [-0.4, 5.65, 42.57], [-14.89, 0.86, 40.9], [-0.4, 5.65, 37.62], [-14.9, 0.86, 35.95], [-0.4, 5.65, 34.28], [-14.9, 0.86, 31.06], [-0.4, 5.65, 29.38], [-14.87, 0.86, 27.72], [-5.22, 2.76, 50.86], [-3.62, 3.73, 49.2], [-5.23, 2.76, 47.54], [-3.62, 3.74, 44.24], [-5.23, 2.76, 42.57], [-3.62, 3.74, 40.9], [-5.23, 2.77, 37.62], [-3.62, 3.74, 35.95], [-5.23, 2.77, 34.28], [-3.62, 3.72, 31.09], [-5.23, 2.75, 29.41], [-3.63, 3.73, 27.73], [-3.61, 5.64, 50.86], [-2.0, 0.85, 49.2], [-3.62, 5.64, 47.54], [-2.01, 0.86, 44.24], [-3.62, 5.65, 42.57], [-2.01, 0.86, 40.9], [-3.62, 5.65, 37.62], [-2.01, 0.86, 35.95], [-3.62, 5.65, 34.28], [-2.0, 0.85, 31.06], [-3.63, 5.63, 29.42], [-2.04, 0.85, 27.74], [-6.83, 5.64, 50.86], [-5.23, 0.85, 49.2], [-6.84, 5.64, 47.54], [-5.23, 0.86, 44.24], [-6.84, 5.65, 42.57], [-5.23, 0.86, 40.9], [-6.84, 5.65, 37.62], [-5.23, 0.86, 35.95], [-6.84, 5.65, 34.28], [-5.24, 0.84, 31.08], [-6.83, 5.64, 29.39], [-5.21, 0.85, 27.74]], "largest_force_eV_per_A": 0.056}, "run_times": ["structure search with the learned potential PET-MAD and D3 (264 atoms): 465 s on 16 vCPUs (AMD EPYC).", "r²SCAN+rVV10 potentials and edges of a bulk crystal in our DFT code, 2 runs (6 to 8 atoms): 5 s each on 16 vCPUs (AMD EPYC).", "HSE06 band edges of a bulk crystal in our DFT code, 2 runs (6 to 8 atoms): 9 s each on 16 vCPUs (AMD EPYC).", "r²SCAN+rVV10 relaxation of a slab in our DFT code, 5 runs (120 to 264 atoms): 159 to 2,390 s each on 16 vCPUs (AMD EPYC, Intel Xeon).", "r²SCAN+rVV10 single point of a slab in our DFT code, 5 runs (120 to 264 atoms): 156 to 1,069 s each on 16 vCPUs (Intel Xeon)."]}